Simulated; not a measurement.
{"reaction": "TiCpCl3 + H → TiCpCl2 + HCl", "what": "Abstraction in the gas: H takes Cl from Ti.", "abbreviations": {"Cp": "cyclopentadienyl, C5H5"}, "about": "One reaction of two uncharged molecules in the gas. The first is a precursor for atomic layer or chemical vapour deposition, a fragment of one or the product of its earlier exchanges, and the other a co-reactant, etchant, by-product or radical that it may meet. Such reactions run where doses overlap, and are only analogues of those on a surface. The reaction was listed by rule, so the same pair may react faster in another way, and its molecules may never have been made. Each is taken as a monomer, though some, such as BH3 and many of Al's, dimerise. Formulas show which atoms are joined, and no multiple bonds.", "method": {"program": "PySCF 2.15.1, in Gaussian basis sets with density fitting. Elements beyond Kr have scalar-relativistic core potentials, and lighter ones no relativity.", "search": "The learned potential OrbMol-v2 searched each molecule's shapes, conformers and spins. It sought the path from random guesses with the bonds half made, and by drawing the free molecules together, and followed each saddle down on both sides. Isomers of one complex are taken to interconvert freely.", "structures": "The lowest few forms of each molecule and the lowest path's saddles were relaxed in ωB97X-D3(BJ), in def2-TZVP with def2-SVP on C and H. So were that path's intermediates, and the reactants' complex and the deepest one where the potential binds them by over 34 kJ/mol, in one whole spin. That functional also gave the harmonic vibrations (by finite differences), the dipoles, the Mayer bond orders and the Hirshfeld charges, whose free atoms are spherical, spin-restricted Hartree–Fock ones.", "energies": "Single points on those structures in def2-TZVPD, with no counterpoise correction. ωB97M-V is the main method, and each molecule has the spin that is lowest in it. Open shells are unrestricted, and so is a singlet saddle, pair's complex or molecule with a partly filled d shell, where ωB97X-D3(BJ) finds that lower. Those states were tested for stability only in that functional, from which the others start. The d⁰ molecules of Cr, Ru and Os were tested too, unless a doubt says otherwise, but are taken as open shells only where all four functionals prefer that by 8 kJ/mol or more, since exact exchange favours it. Other singlet molecules are restricted and untested. r²SCAN has no exact exchange, and usually puts barriers too low. Spin–orbit coupling is left out, but for the levels of free O, OH and halogen atoms, which are from separate first-order PBE0 runs in our DFT code.", "CCSD(T)": "On restricted Hartree–Fock orbitals with a frozen core, in def2-TZVPP, plus MP2's change on going to def2-QZVPP. It isn't extrapolated to a complete basis. Transition metals' outer s and p shells, and the d shells of Ga to Br and In to I, are correlated in these valence bases with no counterpoise correction, which overbinds their saddles and complexes (by up to 26 kJ/mol, or 39%, in a few tests in MP2).", "thermal_terms": "Ideal gases at 1 bar, of rigid rotors with unscaled harmonic vibrations, each in one conformer. The entropy of modes under about 100 cm⁻¹ is damped by Grimme's formula. All the methods share these terms.", "rates": "Transition-state theory from the free reactants over each saddle, with Eckart's tunnelling. That is in series with their meeting, as hard spheres 5 Å across, and with the products' parting, by detailed balance with such a meeting (or for a single product, with its falling apart at kT/h). They're forward rates, in the limit of high pressure, with any complex in a steady state. An error of 10 kJ/mol changes one eightfold at 300 °C. The shared entropies' error can be tenfold too, and isn't in the spread."}, "known_errors": ["Against measurements on small molecules, ωB97M-V missed three of our five marks. Its reaction enthalpies are off by 7 kJ/mol on average (8%) in 27 cases with no transition metal, which passed, and by 20 (24%) in 14 with one, which missed. Its 16 rates of abstraction are off threefold on average, which passed. Its 12 other rates are off twentyfold, and their changes between like cases by 106%, which missed. The worst are its only two of transition metals: Ti(NMe2)4 with NH3 is ten million times too slow, for no known reason, and Fe(CO)4 with H2, which changes spin, 20,000 times too fast. Its 20 activation energies are off by 7 kJ/mol (42%), which missed. In that order CCSD(T), which lacks that Ti case, is off by 6%, 16%, elevenfold, eightfold and 21%. Four more cases have no calculated rate. Nearly all the rates are of silanes and germanes, and none is of Mo, W, Ru, Rh or Ir, nor of an exchange between centres, a silylation, an addition to an oxo or a transfer of O.", "In 47 random cases with a rate, most of them small, a separate search from other random starts gave one over ten times higher in 1 (2%), by 300,000 times, and over ten times lower in 2.", "DFT refines only the potential's lowest saddle for a stage, unless that fails. "], "molecules": {"TiCpCl3": {"spin": "singlet", "reacting_bonds": ["Ti–Cl 2.21 Å, order 1.14"], "dipole_D": 4.82, "symmetry_number": 1}, "H": {"spin": "doublet", "dipole_D": 0.0, "symmetry_number": 1}, "TiCpCl2": {"spin": "doublet", "dipole_D": 3.92, "symmetry_number": 1}, "HCl": {"spin": "singlet", "reacting_bonds": ["H–Cl 1.28 Å, order 0.99"], "dipole_D": 1.26, "symmetry_number": 1}}, "reaction_enthalpy_at_298_K_kJ_mol": {"ωB97M-V": -105.8, "PW6B95-D3(BJ)": -88.0, "PBE0-D3(BJ)": -81.0, "r²SCAN-D4": -54.4, "CCSD(T)": -77.7, "range": "51.4 kJ/mol, 63% of their mean size", "signs": "agree"}, "of_which_zero_point_kJ_mol": 11.5, "reaction_entropy_at_298_K_J_mol_K": 42.9, "ωB97M-V_reaction_free_energy_at_1_bar_kJ_mol": {"100 °C": -121.6, "200 °C": -125.3, "300 °C": -128.7, "400 °C": -131.8}, "paths": [{"whole_spin": "doublet", "tries": 208, "path": "The lowest found. A lower one may exist.", "stages": [{"saddle_between": "the reactants' complex and the products' complex, by descents in DFT", "imaginary_mode_cm-1": "1512i", "enthalpy_over_the_free_reactants_at_298_K_kJ_mol": {"ωB97M-V": 27.4, "PW6B95-D3(BJ)": 16.0, "PBE0-D3(BJ)": 12.2, "r²SCAN-D4": -2.1, "range": "29.5 kJ/mol, 205% of their mean size", "signs": "differ"}, "of_which_zero_point_kJ_mol": 2.2, "entropy_at_298_K_J_mol_K": -96.7, "parting": ["Ti–Cl 2.23 Å, order 1.01"], "forming": ["H–Cl 1.85 Å, order 0.22"], "other_bonds_between_the_two": ["Ti–H 3.36 Å, order 0.14"], "charge_on_the_first_reactants_atoms_e": 0.0, "spin_on_them": 0.38, "structure_Å": "Ti 0.00 0.00 0.00; C -2.00 1.05 0.56; H -2.77 1.15 -0.21; C -0.94 1.96 0.80; H -0.76 2.89 0.26; C -0.14 1.43 1.84; H 0.78 1.87 2.23; C -0.68 0.18 2.21; H -0.25 -0.52 2.94; C -1.84 -0.05 1.43; H -2.47 -0.95 1.46; Cl -0.05 -2.23 0.08; Cl 2.19 0.25 0.19; Cl -0.47 0.49 -2.11; H 1.64 -2.91 0.38"}], "lowest_complexes_found": [{"what": "the products' complex", "enthalpy_over_the_free_reactants_at_298_K_kJ_mol": {"ωB97M-V": -131.7, "PW6B95-D3(BJ)": -113.5, "PBE0-D3(BJ)": -110.3, "r²SCAN-D4": -82.4, "range": "49.3 kJ/mol, 45% of their mean size", "signs": "agree"}, "entropy_at_298_K_J_mol_K": -90.0, "parting": ["Ti–Cl 2.59 Å, order 0.44"], "forming": ["H–Cl 1.33 Å, order 0.81"], "other_bonds_between_the_two": ["Cl–H 2.05 Å, order 0.14"], "charge_on_the_first_reactants_atoms_e": -0.13, "spin_on_them": 0.99}, {"what": "the reactants' complex", "enthalpy_over_the_free_reactants_at_298_K_kJ_mol": {"ωB97M-V": 0.8, "PW6B95-D3(BJ)": 0.3, "PBE0-D3(BJ)": 0.1, "r²SCAN-D4": 0.1, "range": "0.7 kJ/mol, of values near zero", "signs": "too near zero to tell"}, "entropy_at_298_K_J_mol_K": -59.4, "parting": ["Ti–Cl 2.21 Å, order 1.13"], "forming": ["H–Cl 3.78 Å, order 0.00"], "charge_on_the_first_reactants_atoms_e": 0.0, "spin_on_them": 0.01}]}], "rates": {"°C": [100, 200, 300, 400], "log10_rate_constant_cm3_per_molecule_and_s": {"ωB97M-V": [-14.7, -13.9, -13.4, -13.0], "PW6B95-D3(BJ)": [-13.1, -12.7, -12.4, -12.1], "PBE0-D3(BJ)": [-12.7, -12.3, -12.1, -11.8], "r²SCAN-D4": [-11.2, -11.1, -11.0, -11.0], "range": [3.5, 2.8, 2.4, 2.0]}, "ωB97M-V_log10_chance_per_collision": [-6.0, -5.3, -4.8, -4.5], "ωB97M-V_limited_at_300_°C_by": "a saddle", "ωB97M-V_tunnelling_factor_at_the_highest_saddle": [4.6, 2.5, 1.9, 1.6]}, "run_times": ["search over shapes, conformers and spins, with the learned potential OrbMol-v2, 3 runs (2 to 14 atoms): 10 to 53 s each on 4 vCPUs (AMD EPYC).", "ωB97X-D3(BJ) relaxations and vibrations, and single points in four functionals, in PySCF, 2 runs (13 to 14 atoms): 940 to 989 s each on 8 vCPUs (AMD EPYC).", "ωB97X-D3(BJ) relaxations and vibrations, and single points in four functionals, in PySCF, 2 runs (1 to 2 atoms): 3 to 8 s each on 4 vCPUs (AMD EPYC).", "search for a reaction's path, with the learned potential OrbMol-v2, 2 runs (15 atoms): 238 to 347 s each on 16 vCPUs (Intel Xeon).", "ωB97X-D3(BJ) saddle search and vibrations, and single points in four functionals, in PySCF (15 atoms): 5,459 s on 8 vCPUs (AMD EPYC).", "ωB97X-D3(BJ) relaxation of a complex, its vibrations, and single points in four functionals, in PySCF, 2 runs (15 atoms): 2,872 to 3,556 s each on 8 vCPUs (AMD EPYC, Intel Xeon).", "CCSD(T) in a triple-zeta basis, and MP2 in that and a quadruple-zeta one, in PySCF, 2 runs (13 to 14 atoms): 2,905 to 15,247 s each on 32 vCPUs (AMD EPYC).", "CCSD(T) in a triple-zeta basis, and MP2 in that and a quadruple-zeta one, in PySCF, 2 runs (1 to 2 atoms): 2 to 4 s each on 4 vCPUs (AMD EPYC)."]}